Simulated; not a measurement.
{"property": "nucleation of a metal on a surface: a small cluster, flat against heaped", "metal": "Zn", "atoms": 2, "substrate": "Mo(110), with half a layer of O in threefold hollows (2×1)", "series": ["Zn clusters on Mo(110), with half a layer of O in threefold hollows (2×1), by the number of atoms", "Clusters of 2 atoms on Mo(110), with half a layer of O in threefold hollows (2×1), by the metal", "Clusters of 2 Zn atoms, by the substrate"], "slab": "The slab was cut from the bulk crystal, with 4 atomic layers. The lowest 2 are held at the bulk's places. Its cell has 72 atoms. The pattern of O is borrowed from W(110).", "method": "Plane-wave PAW DFT, with a dipole correction, a 3×3 k-mesh and 0.15 eV of Gaussian smearing, from which the energies are extrapolated to none. r²SCAN+rVV10 (cutoff 570 eV) chose the structures. RPBE (510 eV) and PBEsol (510 eV) relaxed those again wherever they give a value, with no wider search. All are on r²SCAN+rVV10's lattice. In the DFT code each final energy had a search for lower electronic states with collinear spins, which doesn't try every magnetic order. There is no spin–orbit, zero-point or thermal term, and no vibrations were calculated. The free atom is in each method's lowest state, which needn't be the real atom's.", "search": "The learned potentials PET-MAD-S v1.6.0 and PET-OMat-S v1.0.0 (with D3) and a third one relaxed 350 random, grown and altered starts, and any that split or came within 4.3 Å of its periodic image was dropped. r²SCAN+rVV10 at 450 eV on a 2×2 k-mesh shifted off Γ began to relax 10 of their low structures, and went on with 4, of which 1 had the full settings. A potential also chose some of the relaxations' steps, but every structure here ends on DFT's own forces (at most 0.06 eV/Å, or 0.08 in the other relaxed methods).", "definitions": "A cluster is heaped if an atom sits on top of others, or stands over 1.2 Å above one and clearly further from the slab, so an upright one counts. Any other is called flat, and can be tilted, puckered or even three-dimensional. Either may be a saddle. One under which a bond of the slab has parted counts apart, as reacted. Reactions, alloying and defects weren't searched for. But for their difference, the energies are of the lower of flat and heaped, and a positive binding is a gain.", "known_errors": "This method missed our own marks against measurements. In r²SCAN+rVV10, dimers' binding on metals had a median error of 47% (0.09 eV; always guessing the measured median gives 34%), too strong in 6 of 14, with the right sign in 10 of 11 changes over 0.1 eV. Lone atoms' binding, nearly all on metals, had a median error of 26% (0.53 eV; always guessing the measured median gives 15%), too strong in 21 of 26, with the right sign in 48 of 62 changes over 0.1 eV. Whether the flat cluster of six is the lower gave the observed wetting in 50 of 59 pairs, and wrongly said 'wets' in 9 and 'does not wet' in 0, while guessing that metals alone are wetted gets 50. No nitride, silica or passivated face was among these. A search of twice the effort from another seed, on 25 random pairs of this sort, ended over 0.1 eV lower for 8 of 129 structures and as much higher for 1 (by at most 1.2 eV, or 11% of that one's binding against free atoms). It found 6 forms that the first hadn't, and missed 3. With a denser mesh (and a metal one layer thicker) or a wider sheet, the binding per atom of 12 clusters of four against free atoms moved by at most 0.09 eV (2%). Heaped less flat moved by at most 0.11 eV (10% of its mean size), but for one case whose new search missed the lowest heap, by 2.0 eV.", "energies_eV": {"binding per atom, against lone adatoms": {"r²SCAN+rVV10": 0.2, "RPBE": 0.11, "PBEsol": 0.18}, "binding of the last atom, against a lone adatom": {"r²SCAN+rVV10": 0.4, "RPBE": 0.22, "PBEsol": 0.36}, "energy per atom over the bulk metal": {"r²SCAN+rVV10": 0.4, "RPBE": 0.28, "PBEsol": 0.36}, "binding per atom, against free atoms": {"r²SCAN+rVV10": 1.29, "RPBE": 0.46, "PBEsol": 1.22}}, "agreement_on_the_sign": {"binding per atom, against lone adatoms": "all 3 methods agree"}, "forms_not_found": {"heaped": "Of the heaped structures that r²SCAN+rVV10 followed, 1 became flat."}, "structures_in_r²SCAN+rVV10": {"surface_cell_ang": [[10.89, 0.0], [-3.63, 10.27]], "flat": {"shape": "a line", "raised_atoms": 0, "distances_between_neighbours_ang": [2.59], "each_atom's_nearest_in_the_slab_ang": ["O 2.55, Mo 2.66, Mo 2.72", "Mo 2.65, O 2.70, Mo 2.77, Mo 2.83"], "heights_over_the_clean_slab's_highest_atom_but_H_ang": [1.02, 0.96], "largest_move_of_a_slab_atom_but_H_ang": 0.11, "bader_charge_e": 0.28, "atoms'_Hirshfeld_moments_muB": [0.0, 0.0], "moment_of_the_cell_muB": 0.0, "work_function_eV": 4.71, "binding_within_the_cluster_lifted_off_and_frozen_eV": 0.01, "binding_of_that_frozen_cluster_to_the_slab_eV": 2.56, "distance_to_its_periodic_image_ang": 8.3, "atoms_from_its_middle_ang": ["Zn 0.36 -1.24 0.03", "Zn -0.36 1.24 -0.03"], "nearest_slab_atoms_ang": ["O -1.94 -1.71 -0.96", "Mo 0.26 2.68 -2.17", "Mo 1.15 0.10 -2.13", "O -2.86 0.87 -0.96", "Mo -0.54 -2.64 -2.13", "Mo -1.50 -0.08 -2.18", "Mo 2.06 -2.49 -2.10", "Mo -2.31 2.52 -2.07", "O 2.68 0.92 -0.97", "O 1.73 3.50 -0.98", "O 3.53 -1.66 -0.96"]}}, "lone_adatom": {"binding_against_the_free_atom_eV": {"r²SCAN+rVV10": 1.09, "RPBE": 0.35, "PBEsol": 1.04}, "in_r²SCAN+rVV10": {"each_atom's_nearest_in_the_slab_ang": ["Mo 2.63, O 2.65, Mo 2.74, Mo 2.93"], "heights_over_the_clean_slab's_highest_atom_but_H_ang": [1.0], "largest_move_of_a_slab_atom_but_H_ang": 0.07, "bader_charge_e": 0.16, "atoms'_Hirshfeld_moments_muB": [0.0], "moment_of_the_cell_muB": 0.0, "work_function_eV": 4.83}}, "free_atom's_unpaired_electrons": {"r²SCAN+rVV10": 0.0, "RPBE": 0.0, "PBEsol": 0.0}, "bulk_metal_cohesive_energy_eV": {"r²SCAN+rVV10": 1.69, "RPBE": 0.74, "PBEsol": 1.58}, "clean_slab_in_r²SCAN+rVV10": {"work_function_eV": 5.16}, "run_times": ["relaxations with a learned potential, and not DFT, 4 runs (73 to 74 atoms): 1 to 12 s each on one shared H100.", "search for a cluster's structures on the learned potential PET-MAD-S v1.6.0, 2 runs (73 to 74 atoms): 109 to 380 s each on 8 vCPUs (AMD EPYC).", "search for a cluster's structures on the learned potential PET-OMat-S v1.0.0, 2 runs (73 to 74 atoms): 276 to 779 s each on 8 vCPUs (AMD EPYC, Intel Xeon).", "r²SCAN+rVV10 points of a first look at a cluster, in the DFT code, 6 runs (73 to 74 atoms): 10 to 14 s each on one H100.", "r²SCAN+rVV10 points of a first look at a cluster (first steps chosen on PET-MAD-S v1.6.0, corrected to them), in the DFT code, 3 runs (73 to 74 atoms): 18 to 22 s each on one H100.", "r²SCAN+rVV10 points of a first look at a cluster (first steps chosen on PET-OMat-S v1.0.0, corrected to them), in the DFT code, 7 runs (73 to 74 atoms): 16 to 37 s each on one H100.", "r²SCAN+rVV10 points that relax a cluster (first steps chosen on PET-OMat-S v1.0.0, corrected to them), in the DFT code, 5 runs (73 to 74 atoms): 27 to 46 s each on one H100.", "r²SCAN+rVV10 points that relax a cluster, with the search for lower states (first steps chosen on PET-MAD-S v1.6.0, corrected to them), in the DFT code, 2 runs (73 to 74 atoms): 48 to 54 s each on one H100.", "RPBE points that relax a cluster, with the search for lower states (first steps chosen on PET-MAD-S v1.6.0, corrected to them), in the DFT code, 2 runs (73 to 74 atoms): 35 to 39 s each on one H100.", "PBEsol points that relax a cluster, with the search for lower states (first steps chosen on PET-MAD-S v1.6.0, corrected to them), in the DFT code, 2 runs (73 to 74 atoms): 34 to 40 s each on one H100.", "r²SCAN+rVV10 single points of a cluster lifted off its slab, with the search for lower states, in the DFT code (2 atoms): 9 s on one H100.", "r²SCAN+rVV10 relaxation of a clean slab (72 atoms): 692 s on 16 vCPUs (AMD EPYC).", "test of whether clusters break a slab's bonds, on the learned potential PET-MAD-S v1.6.0 (76 atoms): 132 s on 4 vCPUs (Intel Xeon).", "test of whether clusters break a slab's bonds, on the learned potential PET-OMat-S v1.0.0 (76 atoms): 174 s on 4 vCPUs (Intel Xeon).", "drawing of a cluster's random starts, 14 runs (73 to 78 atoms): 3 to 6 s each on 4 vCPUs (AMD EPYC, Intel Xeon).", "r²SCAN+rVV10 points that relax a cluster (first steps chosen on PET-MAD-S v1.6.0, corrected to them), in the DFT code (73 atoms): 23 s on one H100.", "RPBE relaxation of a clean slab, 2 runs (72 atoms): 84 to 401 s each on 16 vCPUs (AMD EPYC).", "PBEsol relaxation of a clean slab, 2 runs (72 atoms): 57 to 295 s each on 16 vCPUs (AMD EPYC).", "r²SCAN+rVV10 single point of a clean slab, with the search for lower states, in the DFT code (72 atoms): 1,004 s on 16 vCPUs (Intel Xeon).", "r²SCAN+rVV10 states of a free atom in the DFT code (1 atoms): 24 s on 8 vCPUs (AMD EPYC).", "r²SCAN+rVV10 relaxation of a bulk metal in the DFT code (2 atoms): 16 s on 8 vCPUs (AMD EPYC).", "RPBE single point of a clean slab, with the search for lower states, in the DFT code (72 atoms): 368 s on 16 vCPUs (AMD EPYC).", "RPBE states of a free atom in the DFT code (1 atoms): 15 s on 8 vCPUs (AMD EPYC).", "RPBE relaxation of a bulk metal in the DFT code (2 atoms): 10 s on 8 vCPUs (AMD EPYC).", "PBEsol single point of a clean slab, with the search for lower states, in the DFT code (72 atoms): 280 s on 16 vCPUs (AMD EPYC).", "PBEsol states of a free atom in the DFT code (1 atoms): 13 s on 8 vCPUs (AMD EPYC).", "PBEsol relaxation of a bulk metal in the DFT code (2 atoms): 9 s on 8 vCPUs (AMD EPYC)."]}